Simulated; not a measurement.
{"series": "Wet etching by F⁻ with NH₄⁺, with 3 further water molecules: M(OH)₂ with two M′H₃ groups, one of which leaves", "what_changes": "the elements M and M′", "about": "These values are gathered from the members' own records, and the series may have further members that aren't given here. A pair of members is compared in the methods that have both. The methods disagree on it if two put it in opposite orders, each by more than any stated margin, and it's otherwise too close to tell if one is within that margin. Signs are counted likewise. A percentage is null where the mean size is within the margin. Agreement between methods doesn't show that they're right.", "quantities": [{"quantity": "the free-energy barrier at 25 °C, in kJ/mol, as the largest rise from the separate reactants, their complex or an intermediate", "methods_and_checks": ["Each cluster is a free molecule, whose name gives the bond that breaks after a dash, or as atoms 1 and 2 of its SMILES, and one step's rate isn't a film's etch rate. The functionals' values are def2-TZVPD single points by PySCF 2.15.1, in SMD water unless another continuum is named, on B3LYP-D4's structures, which a learned potential proposed, and with B3LYP-D4's vibrations. Any CCSD(T) is Psi4 1.11's DLPNO, with MP2's correction to the basis limit and ωB97M-V's solvation. The separate reactants are the cluster alone, and the etchant with its waters, each at 1 mol/L but for water, which is pure. Every method's barrier is along the path whose top is the lowest found by ωB97M-V, though it may start from a minimum beside that path, and every method's highest free energy is on that same path, which needn't be the lowest by the other methods. These calculations missed their check against measurements. ωB97M-V's barriers are 13 kJ/mol (17%) off on average for molecules in water, and order 49 of 53 clearly different pairs rightly, but its differences are about as far off as the measured ones are large. Against films' etch rates it's 27 kJ/mol (30%) off for Si, Ge and their compounds, and 44 (54%) too low for metals' oxides. It orders only 24 of 35 clear pairs of films rightly, and wrongly makes nitride faster than silica in dilute HF, and Ge slower than Si in H₂O₂.", "The etchant's parts start together, and the cost of bringing them together from a dilute bath is left out."], "members": [{"member": "Si(SiH₃)(OH)₂–SiH₃", "note": "Associative. Its zero leaves out the coming together of F⁻ and NH₄⁺ from a dilute bath, whose free energy is −6 kJ/mol by ωB97M-V at 1 mol/L, from three waters round each.", "ωB97M-V": 52.3, "PBE0-D3(BJ)": 56.3, "r²SCAN-D4": 55.5, "LC-ωPBE-D3(BJ)": 77.1, "ωB97M-V in C-PCM": 43.2}, {"member": "Si(GeH₃)(OH)₂–GeH₃", "note": "Associative. Its zero leaves out the coming together of F⁻ and NH₄⁺ from a dilute bath, whose free energy is −6 kJ/mol by ωB97M-V at 1 mol/L, from three waters round each.", "ωB97M-V": 47.0, "PBE0-D3(BJ)": 51.6, "r²SCAN-D4": 43.2, "LC-ωPBE-D3(BJ)": 67.1, "ωB97M-V in C-PCM": 36.3}, {"member": "Ge(SiH₃)(OH)₂–SiH₃", "note": "Associative. Its zero leaves out the coming together of F⁻ and NH₄⁺ from a dilute bath, whose free energy is −6 kJ/mol by ωB97M-V at 1 mol/L, from three waters round each.", "ωB97M-V": 147.7, "PBE0-D3(BJ)": 139.8, "r²SCAN-D4": 135.5, "LC-ωPBE-D3(BJ)": 159.1, "ωB97M-V in C-PCM": 135.1}, {"member": "Ge(GeH₃)(OH)₂–GeH₃", "note": "Associative. Its zero leaves out the coming together of F⁻ and NH₄⁺ from a dilute bath, whose free energy is −6 kJ/mol by ωB97M-V at 1 mol/L, from three waters round each.", "ωB97M-V": 129.2, "PBE0-D3(BJ)": 120.5, "r²SCAN-D4": 114.7, "LC-ωPBE-D3(BJ)": 140.1, "ωB97M-V in C-PCM": 117.9}], "agreement": {"margin": 4.0, "all methods": {"on_each_member's_sign": {"agree": 4, "disagree": 0}, "on_each_pair's_order": {"agree": 6, "disagree": 0}}, "PBE0-D3(BJ) against ωB97M-V": {"on_each_member's_sign": {"agree": 4, "disagree": 0}, "on_each_pair's_order": {"agree": 6, "disagree": 0}, "mean_difference": -2.0, "mean_absolute_difference_as_percent_of_the_mean_size": 6.7, "mean_absolute_difference_in_changes_between_members_as_percent_of_their_mean_size": 13.7}, "r²SCAN-D4 against ωB97M-V": {"on_each_member's_sign": {"agree": 4, "disagree": 0}, "on_each_pair's_order": {"agree": 6, "disagree": 0}, "mean_difference": -6.82, "mean_absolute_difference_as_percent_of_the_mean_size": 9.0, "mean_absolute_difference_in_changes_between_members_as_percent_of_their_mean_size": 16.2}, "LC-ωPBE-D3(BJ) against ωB97M-V": {"on_each_member's_sign": {"agree": 4, "disagree": 0}, "on_each_pair's_order": {"agree": 6, "disagree": 0}, "mean_difference": 16.8, "mean_absolute_difference_as_percent_of_the_mean_size": 17.9, "mean_absolute_difference_in_changes_between_members_as_percent_of_their_mean_size": 13.3}, "ωB97M-V in C-PCM against ωB97M-V": {"on_each_member's_sign": {"agree": 4, "disagree": 0}, "on_each_pair's_order": {"agree": 6, "disagree": 0}, "mean_difference": -10.9, "mean_absolute_difference_as_percent_of_the_mean_size": 11.6, "mean_absolute_difference_in_changes_between_members_as_percent_of_their_mean_size": 2.9}}}, {"quantity": "the path's highest free energy above the separate reactants at 25 °C, in kJ/mol", "methods_and_checks": ["Each cluster is a free molecule, whose name gives the bond that breaks after a dash, or as atoms 1 and 2 of its SMILES, and one step's rate isn't a film's etch rate. The functionals' values are def2-TZVPD single points by PySCF 2.15.1, in SMD water unless another continuum is named, on B3LYP-D4's structures, which a learned potential proposed, and with B3LYP-D4's vibrations. Any CCSD(T) is Psi4 1.11's DLPNO, with MP2's correction to the basis limit and ωB97M-V's solvation. The separate reactants are the cluster alone, and the etchant with its waters, each at 1 mol/L but for water, which is pure. Every method's barrier is along the path whose top is the lowest found by ωB97M-V, though it may start from a minimum beside that path, and every method's highest free energy is on that same path, which needn't be the lowest by the other methods. These calculations missed their check against measurements. ωB97M-V's barriers are 13 kJ/mol (17%) off on average for molecules in water, and order 49 of 53 clearly different pairs rightly, but its differences are about as far off as the measured ones are large. Against films' etch rates it's 27 kJ/mol (30%) off for Si, Ge and their compounds, and 44 (54%) too low for metals' oxides. It orders only 24 of 35 clear pairs of films rightly, and wrongly makes nitride faster than silica in dilute HF, and Ge slower than Si in H₂O₂.", "The etchant's parts start together, and the cost of bringing them together from a dilute bath is left out."], "members": [{"member": "Si(SiH₃)(OH)₂–SiH₃", "ωB97M-V": 52.3, "PBE0-D3(BJ)": 56.3, "r²SCAN-D4": 55.5, "LC-ωPBE-D3(BJ)": 77.1, "ωB97M-V in C-PCM": 43.2}, {"member": "Si(GeH₃)(OH)₂–GeH₃", "ωB97M-V": 47.0, "PBE0-D3(BJ)": 51.6, "r²SCAN-D4": 43.2, "LC-ωPBE-D3(BJ)": 67.1, "ωB97M-V in C-PCM": 36.3}, {"member": "Ge(SiH₃)(OH)₂–SiH₃", "ωB97M-V": 147.7, "PBE0-D3(BJ)": 139.8, "r²SCAN-D4": 135.5, "LC-ωPBE-D3(BJ)": 159.1, "ωB97M-V in C-PCM": 135.1}, {"member": "Ge(GeH₃)(OH)₂–GeH₃", "ωB97M-V": 129.2, "PBE0-D3(BJ)": 120.5, "r²SCAN-D4": 114.7, "LC-ωPBE-D3(BJ)": 140.1, "ωB97M-V in C-PCM": 117.9}], "agreement": {"margin": 4.0, "all methods": {"on_each_member's_sign": {"agree": 4, "disagree": 0}, "on_each_pair's_order": {"agree": 6, "disagree": 0}}, "PBE0-D3(BJ) against ωB97M-V": {"on_each_member's_sign": {"agree": 4, "disagree": 0}, "on_each_pair's_order": {"agree": 6, "disagree": 0}, "mean_difference": -2.0, "mean_absolute_difference_as_percent_of_the_mean_size": 6.7, "mean_absolute_difference_in_changes_between_members_as_percent_of_their_mean_size": 13.7}, "r²SCAN-D4 against ωB97M-V": {"on_each_member's_sign": {"agree": 4, "disagree": 0}, "on_each_pair's_order": {"agree": 6, "disagree": 0}, "mean_difference": -6.82, "mean_absolute_difference_as_percent_of_the_mean_size": 9.0, "mean_absolute_difference_in_changes_between_members_as_percent_of_their_mean_size": 16.2}, "LC-ωPBE-D3(BJ) against ωB97M-V": {"on_each_member's_sign": {"agree": 4, "disagree": 0}, "on_each_pair's_order": {"agree": 6, "disagree": 0}, "mean_difference": 16.8, "mean_absolute_difference_as_percent_of_the_mean_size": 17.9, "mean_absolute_difference_in_changes_between_members_as_percent_of_their_mean_size": 13.3}, "ωB97M-V in C-PCM against ωB97M-V": {"on_each_member's_sign": {"agree": 4, "disagree": 0}, "on_each_pair's_order": {"agree": 6, "disagree": 0}, "mean_difference": -10.9, "mean_absolute_difference_as_percent_of_the_mean_size": 11.6, "mean_absolute_difference_in_changes_between_members_as_percent_of_their_mean_size": 2.9}}}]}